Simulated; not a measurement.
{"material": "Fddd Sc₂Te₃(001) on F-43m ZnTe(110)", "family": "junctions of semiconductors and insulators", "design": {"substrate": "ZnTe", "film": "Sc2Te3", "fit": 1}, "method": "One abrupt interface between two stoichiometric slabs in vacuum, at 0 K, with the film strained to the substrate. Indices are on the axes of each space group's standard setting. Each crystal was relaxed beforehand in r²SCAN+rVV10 in VASP. The learned potential PET-MAD ranked its faces and endings, and with D3 chose the arrangement, and but for magnetic metals and some other magnets set the film's thinning and inner displacements and each slab's far face, which DFT holds as they are. r²SCAN+rVV10 in our DFT code (PAW, 480 eV, dipole correction) relaxed up to 6 Å on each side of the interface, and the same atoms of each slab alone, for up to three pairs of endings. The values are those of the pair with the highest work of separation less the cost of its two cuts, which is the potential's less what the bare slabs gain in DFT. Band edges are those of the unstrained bulk crystals in HSE06, plus any spin–orbit shift from r²SCAN in VASP, lined up by the atoms' potentials in each slab's middle, and followed to the interface along any field there.", "check_against_measurements": {"summary": "The valence offsets were compared with published measurements on 103 pairs, whatever face was measured, and the conduction offsets on 40, many of them derived from measured gaps. They were 0.91 and 0.93 eV off (root mean square). Half of the valence offsets were within 0.38 eV, but 19 missed by over 1 eV, and the worst by 3.9 eV. Sorted afterwards, those with a face that is said to be made neutral by a partly filled plane, or with a warning of a field, did no better than predicting no change, and those with a gap of over 6 eV were about 1.2 eV off. The work and the dipole are unchecked. About a fifth of the library was added after this comparison: most of its magnets, ordered alloys and semimetals, every crystal of over 24 atoms, and those with Pr, Nd or a noble gas.", "properties": {"valence offset": {"bar": "missed, with a mean error in a change of 0.92 eV, against a bar of 0.35 and 1.76 for predicting no change", "least_change_taken_as_resolved": "0.95 eV"}, "conduction offset": {"bar": "missed, with a mean error in a change of 0.70 eV, against a bar of 0.35 and 1.42 for predicting no change", "least_change_taken_as_resolved": "0.95 eV"}}}, "known_limit": "Our DFT code often warns that a k-mesh, which is shifted off Γ, lacks the crystal's symmetry. For 107 bulk crystals with that warning, the HSE06 gaps were within 0.1 eV of VASP's. Its effect on the slabs is untested.", "warnings": ["Nothing tests how far the two crystals would react in time, or whether this interface could be grown. Other faces, endings or oxygen contents can give very different values."], "caution": "Some of these results are doubtful; see the notes after them.", "substrate": {"formula": "ZnTe", "space_group": "F-43m", "lattice_lengths_A": [6.085, 6.085, 6.085], "face": "(110)", "cells_in_the_ending": 1, "outer_planes_before_relaxing": "ZnTe, ZnTe at 2.2 Å", "on_the_relaxed_bare_face": "each element's outermost atom lies at a depth of 0.0 Å for Te and 0.7 Å for Zn", "hse06_gap_eV": 2.03, "r2scan_rvv10_gap_without_spin_orbit_coupling_eV": 1.83, "spin_orbit_coupling_included": true, "bare_ionisation_energy_eV": 5.37, "bare_electron_affinity_eV": 3.34}, "film": {"formula": "Sc2Te3", "space_group": "Fddd", "lattice_lengths_A": [8.261, 11.688, 24.725], "face": "(001)", "cells_in_the_ending": 1, "outer_planes_before_relaxing": "ScTe₂, Sc₂Te₂ at 2.1 Å", "on_the_relaxed_bare_face": "each element's outermost atom lies at a depth of 0.0 Å for Te and 0.5 Å for Sc", "note": "The lattice lengths are the unstrained crystal's, and the bare levels the strained film's.", "hse06_gap_eV": 0.33, "r2scan_rvv10_gap_without_spin_orbit_coupling_eV": 0.25, "spin_orbit_coupling_included": true, "bare_ionisation_energy_eV": 4.82, "bare_electron_affinity_eV": 4.49}, "fit": "1 cell of Sc₂Te₃(001) on 2 of ZnTe(110), with [1-10] along [1-1-2], in 52.4 Å² and 76 atoms; the film is strained by +4.2% and +4.1% in the plane and −1.7% along its normal", "values": {"valence_offset_eV": 0.45, "conduction_offset_eV": -1.26, "work_of_separation_J_per_m2": 0.79, "shortest_distance_across_A": 2.64, "interface_dipole_eV": -0.11, "alignment": "straddling (type I), with the lower conduction edge in Sc₂Te₃ and the higher valence edge in Sc₂Te₃"}, "standard_errors": {}, "definitions": {"valence_offset_eV": "The film's valence edge less the substrate's.", "conduction_offset_eV": "The film's conduction edge less the substrate's.", "work_of_separation_J_per_m2": "The energy to part the interface into two relaxed slabs, with the film still strained.", "shortest_distance_across_A": "The shortest distance between an atom of the substrate and one of the film.", "interface_dipole_eV": "How far joining raises the film's levels against the substrate's, from where a common vacuum level puts them."}, "search": ["the learned potential PET-MAD, with D3's dispersion, relaxed 32 placings, and has a work of separation of 0.83 J/m² for this one", "ZnTe ends, before relaxing and in one cell of its face, in ZnTe, ZnTe at 2.2 Å", "Sc₂Te₃ ends, before relaxing and in one cell of its face, in ScTe₂, Sc₂Te₂ at 2.1 Å"], "other_endings": [], "bonding": "shortest distance across 2.64 Å (Te–Zn, the film's atom first); contacts within 1.17 times their covalent radii and 0.7 Å of both atoms' shortest: Te–Zn 3.8 per nm² at 2.64–2.74 Å, Sc–Te 3.8 per nm² at 3.01–3.02 Å, Sc–Zn 1.9 per nm² at 3.03 Å", "structure": {"cell_A": [[4.303, 6.085, 0.0], [-4.303, 6.085, 0.0], [0.0, 0.0, 56.0]], "symbols": "Zn Te Zn Te Zn Te Zn Te Zn Te Zn Te Zn Te Zn Te Zn Te Zn Te Zn Te Zn Te Zn Te Zn Te Zn Te Zn Te Zn Te Zn Te Te Te Sc Sc Te Te Sc Sc Te Te Te Te Sc Sc Te Te Sc Sc Te Te Te Te Sc Sc Te Te Sc Sc Te Te Te Te Sc Sc Te Te Sc Sc Te Te", "substrate_atoms": 36, "positions_from_the_learned_potential_A": [[-0.01, 11.7, 7.85], [2.15, 4.4, 7.12], [2.15, 3.06, 9.38], [-0.0, 1.53, 9.48], [0.0, 6.07, 11.63], [2.15, 4.55, 11.59], [2.15, 3.04, 13.75], [0.0, 1.52, 13.75], [0.0, 0.0, 15.91], [2.15, 4.56, 15.91], [2.15, 3.04, 18.06], [-0.0, 1.52, 18.06], [-0.01, 12.15, 20.2], [2.13, 4.56, 20.21], [2.08, 3.05, 22.38], [-0.01, 1.45, 22.38], [-0.02, 12.07, 24.54], [2.09, 4.48, 24.57], [-0.01, 5.62, 7.85], [-2.15, 4.4, 7.12], [-2.15, 3.06, 9.38], [-0.0, 7.61, 9.48], [0.0, 12.16, 11.63], [-2.15, 4.55, 11.59], [-2.15, 3.04, 13.75], [0.0, 7.61, 13.75], [0.0, 6.09, 15.91], [-2.15, 4.56, 15.91], [-2.15, 3.04, 18.06], [0.0, 7.61, 18.06], [-0.0, 6.09, 20.19], [-2.14, 4.56, 20.21], [-2.1, 3.05, 22.38], [-0.0, 7.7, 22.26], [-0.0, 6.1, 24.26], [-2.12, 4.5, 24.56], [-2.17, 4.1, 48.88], [2.1, 4.59, 48.88], [2.11, 7.39, 48.37], [-0.04, 4.35, 46.9], [-0.1, 7.36, 46.71], [0.03, 1.32, 46.71], [-0.04, 10.43, 46.92], [2.11, 7.38, 44.74], [2.16, 4.43, 44.83], [-2.24, 4.26, 44.83], [-0.09, 1.24, 42.75], [0.0, 7.44, 42.75], [-0.04, 10.42, 42.74], [2.11, 7.38, 40.73], [-2.22, 4.35, 40.75], [2.15, 4.34, 40.75], [-2.19, 7.38, 40.77], [-0.04, 10.43, 38.76], [-0.09, 7.45, 38.75], [0.01, 1.24, 38.75], [2.15, 4.28, 36.68], [-2.23, 4.41, 36.68], [-2.19, 7.39, 36.67], [-0.04, 10.43, 34.66], [-0.0, 1.29, 34.67], [-0.07, 7.39, 34.67], [-0.04, 4.34, 34.69], [-2.19, 7.38, 32.68], [-2.15, 4.4, 32.67], [2.07, 4.28, 32.67], [-0.06, 7.32, 30.63], [0.01, 1.38, 30.62], [-0.03, 4.35, 30.62], [-2.17, 7.34, 28.61], [2.11, 4.36, 28.66], [-2.16, 4.31, 28.65], [2.11, 7.35, 28.64], [-0.02, 4.39, 26.71], [-0.04, 1.45, 26.67], [-0.02, 7.39, 26.64]], "relaxed_positions_A": [[-0.01, 11.7, 7.85], [2.15, 4.4, 7.12], [2.15, 3.06, 9.38], [-0.0, 1.53, 9.48], [0.0, 6.07, 11.63], [2.15, 4.55, 11.59], [2.15, 3.04, 13.75], [0.0, 1.52, 13.75], [0.0, 0.0, 15.91], [2.15, 4.56, 15.91], [2.15, 3.04, 18.06], [0.0, 1.52, 18.06], [-0.01, 12.16, 20.2], [2.13, 4.56, 20.21], [2.07, 3.06, 22.38], [-0.01, 1.46, 22.38], [-0.02, 12.08, 24.53], [2.09, 4.48, 24.57], [-0.01, 5.62, 7.85], [-2.15, 4.4, 7.12], [-2.15, 3.06, 9.38], [-0.0, 7.61, 9.48], [0.0, 12.16, 11.63], [-2.15, 4.55, 11.59], [-2.15, 3.04, 13.75], [0.0, 7.61, 13.75], [0.0, 6.09, 15.91], [-2.15, 4.56, 15.91], [-2.15, 3.04, 18.06], [0.0, 7.61, 18.06], [-0.0, 6.09, 20.19], [-2.14, 4.56, 20.21], [-2.09, 3.07, 22.38], [-0.01, 7.71, 22.26], [-0.01, 6.09, 24.23], [-2.12, 4.5, 24.57], [-2.16, 4.1, 48.9], [2.11, 4.59, 48.9], [2.12, 7.39, 48.39], [-0.03, 4.35, 46.92], [-0.09, 7.36, 46.73], [0.04, 1.32, 46.73], [-0.03, 10.43, 46.94], [2.12, 7.39, 44.76], [2.17, 4.43, 44.86], [-2.23, 4.26, 44.85], [-0.08, 1.24, 42.77], [0.01, 7.44, 42.77], [-0.03, 10.42, 42.76], [2.12, 7.38, 40.75], [-2.21, 4.35, 40.77], [2.15, 4.34, 40.77], [-2.18, 7.39, 40.79], [-0.03, 10.43, 38.78], [-0.08, 7.45, 38.77], [0.01, 1.24, 38.77], [2.16, 4.28, 36.7], [-2.23, 4.41, 36.7], [-2.18, 7.39, 36.69], [-0.03, 10.43, 34.68], [0.01, 1.29, 34.69], [-0.06, 7.39, 34.69], [-0.03, 4.34, 34.72], [-2.18, 7.38, 32.7], [-2.14, 4.4, 32.7], [2.08, 4.29, 32.7], [-0.06, 7.31, 30.64], [0.01, 1.38, 30.63], [-0.03, 4.34, 30.64], [-2.17, 7.34, 28.63], [2.12, 4.35, 28.66], [-2.16, 4.31, 28.66], [2.11, 7.34, 28.65], [-0.02, 4.37, 26.73], [-0.04, 1.43, 26.69], [-0.01, 7.36, 26.66]], "largest_force_eV_per_A": 0.013}, "notes_on_the_results": {"warnings": ["r²SCAN all but closes Sc₂Te₃'s gap, so its edges are less sure."]}, "run_times": ["structure search with the learned potential PET-MAD and D3 (76 atoms): 198 s on 16 vCPUs (Intel Xeon).", "r²SCAN+rVV10 potentials and edges of a bulk crystal in our DFT code, 2 runs (2 to 20 atoms): 4 to 26 s each on 16 vCPUs (AMD EPYC, Intel Xeon).", "HSE06 band edges of a bulk crystal in our DFT code (2 atoms): 26 s on 16 vCPUs (Intel Xeon).", "HSE06 band edges of a bulk crystal in our DFT code (20 atoms): 36 s on 60 vCPUs (AMD EPYC).", "r²SCAN+rVV10 relaxation of a slab in our DFT code, 3 runs (36 to 76 atoms): 15 to 112 s each on 16 vCPUs (AMD EPYC, Intel Xeon).", "r²SCAN+rVV10 single point of a slab in our DFT code, 3 runs (36 to 76 atoms): 25 to 162 s each on 16 vCPUs (AMD EPYC, Intel Xeon)."]}